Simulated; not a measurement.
{"step": "MoF3* → MoF2* + F*", "face": "Mo(110)", "method": "r²SCAN+rVV10 single points in two plane-wave PAW programs, our DFT code and VASP 6.6.1 (at 600 eV, mostly on its GW or hard potentials, with real-space projectors and from a rough start in RPBE), on a saddle and the minima on its two sides, as rev-vdW-DF2 made them from a learned potential's path. They share the slab of 64 atoms, the k-mesh and the smearing. Both values are without spin, so that they can be compared. rev-vdW-DF2 found no moment at the saddle, though r²SCAN may have a lower, magnetic state. The minima needn't be the lowest states of the reactants and products, and a star marks what is adsorbed. This tests the programs, and says nothing of the functional's own error.", "bonded": {"before": "Mo to 4 Mo; F to 1 Mo (×3)", "top": "Mo to 4 Mo; F to 1 Mo (×3)", "after": "Mo to 4 Mo; F to 3 Mo; F to 1 Mo (×2)"}, "top_above_the_minimum_before_it_eV": {"our DFT code": 0.026, "VASP": 0.026, "difference": "0.000 eV, of values near zero"}, "top_above_the_minimum_after_it_eV": {"our DFT code": 0.846, "VASP": 0.847, "difference": "0.001 eV, 0.1% of their mean size"}, "run_times": ["r²SCAN+rVV10 single point on a slab in our DFT code, with a search for lower electronic states, 3 runs (68 atoms): 96 to 147 s each on 16 vCPUs (AMD EPYC)."]}